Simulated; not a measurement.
{"series": "Ordered monolayers: R = butyl; bare Cu(110); 3.72 molecules per nm²", "what_changes": "the head", "about": "These values are gathered from the members' own records, and the series may have further members that aren't given here. A pair of members is compared in the methods that have both. The methods disagree on it if two put it in opposite orders, each by more than any stated margin, and it's otherwise too close to tell if one is within that margin. Signs are counted likewise. A percentage is null where the mean size is within the margin. Agreement between methods doesn't show that they're right.", "quantities": [{"quantity": "the energy of the equation, per molecule, in eV", "methods_and_checks": ["Plane-wave PAW DFT in VASP 6.6.1, at 0 K with no vibrations. rev-vdW-DF2 relaxed the structures, and r²SCAN+rVV10, optB88-vdW and BEEF-vdW are single points on those. This slab is thin: in single points with six more planes, two layers bound about 0.05 eV (2 to 5%) more weakly, and their changes of work function were up to 0.1 eV more negative, which is a third of the smaller. These calculations missed our marks against measured monolayers, as their changes of work function are off by 69 to 87%, mostly too negative, and their energies are unchecked. A second, harder search of 55 random layers found a packing over 0.1 eV lower for 3 of them, by up to 0.3 eV (16%). It moved their changes of work function, which depend strongly on the packing, by about 0.14 eV (12%) on average, and by up to 1.6 eV."], "members": [{"member": "R–COOH → RCOO* + ½ H₂", "rev-vdW-DF2": -1.4, "r²SCAN+rVV10": -1.67, "optB88-vdW": -1.61, "BEEF-vdW": -1.18}, {"member": "R–NH₂ → RNH₂*", "rev-vdW-DF2": -1.13, "r²SCAN+rVV10": -1.3, "optB88-vdW": -1.27, "BEEF-vdW": -0.72}, {"member": "R–PO(OH)₂ → RPO₃H* + ½ H₂", "rev-vdW-DF2": -2.2, "r²SCAN+rVV10": -2.61, "optB88-vdW": -2.44, "BEEF-vdW": -1.67}, {"member": "R–SH → RS* + ½ H₂", "rev-vdW-DF2": -1.68, "r²SCAN+rVV10": -1.94, "optB88-vdW": -1.79, "BEEF-vdW": -1.2}], "agreement": {"margin": 0.1, "all methods": {"on_each_member's_sign": {"agree": 4, "disagree": 0}, "on_each_pair's_order": {"agree": 5, "disagree": 0, "too_close_to_tell": 1}}, "r²SCAN+rVV10 against rev-vdW-DF2": {"on_each_member's_sign": {"agree": 4, "disagree": 0}, "on_each_pair's_order": {"agree": 6, "disagree": 0}, "mean_difference": -0.277, "mean_absolute_difference_as_percent_of_the_mean_size": 17.3, "mean_absolute_difference_in_changes_between_members_as_percent_of_their_mean_size": 20.9}, "optB88-vdW against rev-vdW-DF2": {"on_each_member's_sign": {"agree": 4, "disagree": 0}, "on_each_pair's_order": {"agree": 6, "disagree": 0}, "mean_difference": -0.175, "mean_absolute_difference_as_percent_of_the_mean_size": 10.9, "mean_absolute_difference_in_changes_between_members_as_percent_of_their_mean_size": 13.2}, "BEEF-vdW against rev-vdW-DF2": {"on_each_member's_sign": {"agree": 4, "disagree": 0}, "on_each_pair's_order": {"agree": 5, "disagree": 0, "too_close_to_tell": 1}, "mean_difference": 0.41, "mean_absolute_difference_as_percent_of_the_mean_size": 25.6, "mean_absolute_difference_in_changes_between_members_as_percent_of_their_mean_size": 28.7}}}, {"quantity": "the change of work function, in eV", "methods_and_checks": ["Plane-wave PAW DFT in VASP 6.6.1, at 0 K with no vibrations. rev-vdW-DF2 relaxed the structures, and r²SCAN+rVV10, optB88-vdW and BEEF-vdW are single points on those. This slab is thin: in single points with six more planes, two layers bound about 0.05 eV (2 to 5%) more weakly, and their changes of work function were up to 0.1 eV more negative, which is a third of the smaller. These calculations missed our marks against measured monolayers, as their changes of work function are off by 69 to 87%, mostly too negative, and their energies are unchecked. A second, harder search of 55 random layers found a packing over 0.1 eV lower for 3 of them, by up to 0.3 eV (16%). It moved their changes of work function, which depend strongly on the packing, by about 0.14 eV (12%) on average, and by up to 1.6 eV."], "members": [{"member": "R–COOH → RCOO* + ½ H₂", "rev-vdW-DF2": -0.32, "r²SCAN+rVV10": -0.28, "optB88-vdW": -0.28, "BEEF-vdW": -0.14}, {"member": "R–NH₂ → RNH₂*", "rev-vdW-DF2": -2.09, "r²SCAN+rVV10": -2.12, "optB88-vdW": -2.08, "BEEF-vdW": -2.04}, {"member": "R–PO(OH)₂ → RPO₃H* + ½ H₂", "rev-vdW-DF2": -0.69, "r²SCAN+rVV10": -0.66, "optB88-vdW": -0.65, "BEEF-vdW": -0.55}, {"member": "R–SH → RS* + ½ H₂", "rev-vdW-DF2": -0.78, "r²SCAN+rVV10": -0.76, "optB88-vdW": -0.75, "BEEF-vdW": -0.64}], "agreement": {"margin": 0.3, "all methods": {"on_each_member's_sign": {"agree": 3, "disagree": 0, "too_close_to_tell": 1}, "on_each_pair's_order": {"agree": 5, "disagree": 0, "too_close_to_tell": 1}}, "r²SCAN+rVV10 against rev-vdW-DF2": {"on_each_member's_sign": {"agree": 3, "disagree": 0, "too_close_to_tell": 1}, "on_each_pair's_order": {"agree": 5, "disagree": 0, "too_close_to_tell": 1}, "mean_difference": 0.015, "mean_absolute_difference_as_percent_of_the_mean_size": 3.1, "mean_absolute_difference_in_changes_between_members_as_percent_of_their_mean_size": 4.1}, "optB88-vdW against rev-vdW-DF2": {"on_each_member's_sign": {"agree": 3, "disagree": 0, "too_close_to_tell": 1}, "on_each_pair's_order": {"agree": 5, "disagree": 0, "too_close_to_tell": 1}, "mean_difference": 0.03, "mean_absolute_difference_as_percent_of_the_mean_size": 3.1, "mean_absolute_difference_in_changes_between_members_as_percent_of_their_mean_size": 1.9}, "BEEF-vdW against rev-vdW-DF2": {"on_each_member's_sign": {"agree": 3, "disagree": 0, "too_close_to_tell": 1}, "on_each_pair's_order": {"agree": 5, "disagree": 0, "too_close_to_tell": 1}, "mean_difference": 0.127, "mean_absolute_difference_as_percent_of_the_mean_size": 13.1, "mean_absolute_difference_in_changes_between_members_as_percent_of_their_mean_size": 7.2}}}]}